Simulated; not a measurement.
{"material": "P2₁/m HfTe₃(001) on Pm-3m KNiF₃(110)", "family": "metals on semiconductors and insulators", "design": {"substrate": "KNiF3", "film": "HfTe3", "fit": 1}, "method": "One abrupt interface between two stoichiometric slabs in vacuum, at 0 K, with the film strained to the substrate. Indices are on the axes of each space group's standard setting. Each crystal was relaxed beforehand in r²SCAN+rVV10 in VASP. The learned potential PET-MAD ranked its faces and endings, and with D3 chose the arrangement, and but for magnetic metals and some other magnets set the film's thinning and inner displacements and each slab's far face, which DFT holds as they are. r²SCAN+rVV10 in our DFT code (PAW, 480 eV, dipole correction) relaxed up to 6 Å on each side of the interface, and the same atoms of each slab alone, for up to three pairs of endings. The values are those of the pair with the highest work of separation less the cost of its two cuts, which is the potential's less what the bare slabs gain in DFT. Band edges are those of the unstrained bulk crystals in HSE06, plus any spin–orbit shift from r²SCAN in VASP, lined up by the atoms' potentials in each slab's middle, and followed to the interface along any field there.", "check_against_measurements": {"summary": "The barriers were compared with published measurements on 249 pairs, whatever face was measured and with a pair's two barriers related by its measured gap, and were 0.45 eV off for electrons and 0.53 for holes (root mean square), with the largest misses on wide gaps. Their differences between two substrates under one metal beat predicting none, though for electrons only narrowly without the gaps of over 5 eV, but those between two metals on one substrate didn't: they were 0.44 eV off against 0.38, though 70% of those measured at 0.2 eV or more had the right sign. The works were compared with those of 62 pairs, mostly from liquid drops on ceramics or glass and then raised by 28% (the median by which the solid metals' calculated surface energies exceed their liquids' measured surface tensions), and were 0.76 J/m² too high on average, most of all on nitrides, SiC and diamond, and their differences were worse than predicting none (1.04 against 0.54 J/m²). The dipole is unchecked. Where two metals' barriers were calculated to differ by 0.65 eV or more, the measured difference was typically a third of that, so a ranking of metals is the calculation's, and may not hold in real contacts. The 25 electron barriers that were calculated at 0.6 eV or less, with 1.5 eV or more for holes, were 0.5 eV too low on average. About a fifth of the library was added after this comparison: most of its magnets, ordered alloys and semimetals, every crystal of over 24 atoms, and those with Pr, Nd or a noble gas. Eleven electron barriers with those metals, seven of them Cr's, were then 0.77 eV off, or 0.43 without Cr on BN, which was 2.2 eV too low. Three more were stopped unfinished.", "properties": {"electron barrier": {"bar": "missed, with an error in a change of substrate of 0.63 eV, against a bar of 0.40 and 1.31 for predicting no change", "least_change_taken_as_resolved": "0.65 eV"}, "hole barrier": {"bar": "missed, with an error in a change of substrate of 0.80 eV, against a bar of 0.40 and 1.71 for predicting no change", "least_change_taken_as_resolved": "0.8 eV"}}, "failed": {"a barrier's change between two metals on one substrate": "an error of 0.44 eV, against a bar of 0.40 and 0.38 for predicting no change", "work of separation": "an error in a change of 1.04 J/m², against a bar of 0.45 and 0.54 for predicting no change"}}, "known_limit": "Against measurements of liquid metals on crystals with a gap, this method's works of separation did worse than predicting no change. They are those of ideal, clean faces, and can be many times the measured ones, above all on diamond, SiC and nitrides. Our DFT code often warns that a k-mesh, which is shifted off Γ, lacks the crystal's symmetry. For 107 bulk crystals with that warning, the HSE06 gaps were within 0.1 eV of VASP's. Its effect on the slabs is untested.", "warnings": ["HSE06 can miss a magnet's gap by over 1 eV. It makes those of iron(III)'s and chromium(III)'s oxides too wide, and those of manganese(II)'s compounds too narrow.", "Nothing tests how far the two crystals would react in time, or whether this interface could be grown. Other faces, endings or oxygen contents can give very different values."], "caution": "Some of these results are doubtful; see the notes after them.", "substrate": {"formula": "KNiF3", "space_group": "Pm-3m", "lattice_lengths_A": [3.974, 3.974, 3.974], "face": "(110)", "cells_in_the_ending": 1, "outer_planes_before_relaxing": "F₂, K₂Ni₂F₂ at 1.4 Å, F₄ at 2.8 Å (the cut goes through a plane of F₄, and leaves it partly filled, with F₂)", "on_the_relaxed_bare_face": "each element's outermost atom lies at a depth of 0.0 Å for F, 1.0 Å for K and 1.2 Å for Ni", "space_group_note": "The group is that without the spins. The cell was relaxed in a magnetic order of lower symmetry.", "hse06_gap_eV": 6.24, "r2scan_rvv10_gap_without_spin_orbit_coupling_eV": 3.26, "spin_orbit_coupling_included": false, "bare_ionisation_energy_eV": 8.72, "bare_electron_affinity_eV": 2.47}, "film": {"formula": "HfTe3", "space_group": "P2_1/m", "lattice_lengths_A": [5.902, 3.93, 10.174], "face": "(001)", "cells_in_the_ending": 1, "outer_planes_before_relaxing": "Te₂, Hf at 1.7 Å, Te at 2.8 Å", "on_the_relaxed_bare_face": "each element's outermost atom lies at a depth of 0.0 Å for Te and 1.7 Å for Hf", "note": "The lattice lengths are the unstrained crystal's, and the bare levels the strained film's.", "bare_work_function_eV": 4.79}, "fit": "2 cells of HfTe₃(001) on 1 of KNiF₃(110), with [100] along [1-10], in 44.7 Å² and 102 atoms; the film is strained by +1.1% and −4.8% in the plane and +0.9% along its normal", "values": {"electron_barrier_eV": 2.18, "hole_barrier_eV": 4.06, "work_of_separation_J_per_m2": 0.33, "shortest_distance_across_A": 3.38, "interface_dipole_eV": 0.13}, "standard_errors": {}, "definitions": {"electron_barrier_eV": "The substrate's conduction edge less the Fermi level.", "hole_barrier_eV": "The Fermi level less the substrate's valence edge.", "work_of_separation_J_per_m2": "The energy to part the interface into two relaxed slabs, with the film still strained.", "shortest_distance_across_A": "The shortest distance between an atom of the substrate and one of the film.", "interface_dipole_eV": "How far joining raises the film's levels against the substrate's, from where a common vacuum level puts them."}, "search": ["the learned potential PET-MAD, with D3's dispersion, relaxed 32 placings, and has a work of separation of 0.33 J/m² for this one", "KNiF₃ ends, before relaxing and in one cell of its face, in F₂, K₂Ni₂F₂ at 1.4 Å, F₄ at 2.8 Å (the cut goes through a plane of F₄, and leaves it partly filled, with F₂)", "HfTe₃ ends, before relaxing and in one cell of its face, in Te₂, Hf at 1.7 Å, Te at 2.8 Å", "the potential has no spin, and was given Mg in place of Ni"], "other_endings": [], "bonding": "shortest distance across 3.38 Å (Te–F, the film's atom first); contacts within 1.17 times their covalent radii and 0.7 Å of both atoms' shortest: Te–K 4.5 per nm² at 3.55 Å", "magnetism": ["bulk KNiF₃ is antiferromagnetic, with 1.7 µB on Ni, which came lowest from 4 collinear starts in VASP's r²SCAN before it was relaxed, by 38 meV for each magnetic atom; longer and non-collinear orders weren't tried, and the real crystal's may differ", "in our DFT code's spheres, which differ from VASP's, its magnetic atoms nearest the interface have 1.6 µB on Ni, against 1.6 µB on Ni at the bare face; inside the slab they have 1.7 µB on Ni", "KNiF₃'s cells are counted as magnetic ones, and its slab's moments needn't cancel", "with spins started as in the bulk, the joined cell has 0.0 µB, and its parts 0.0"], "moments_of_the_structures_atoms_bohr_magnetons": [0.05, -0.05, 0.0, 1.62, 0.0, 0.0, -1.62, -0.0, 0.01, -0.02, -0.01, 0.02, 0.0, 1.67, 0.0, 0.0, -1.67, -0.0, 0.0, 0.0, -0.0, -0.0, -0.0, 1.68, -0.0, 0.0, -1.68, -0.0, 0.0, -0.0, -0.0, 0.0, 0.0, 1.68, -0.0, 0.0, -1.68, 0.0, 0.0, -0.0, -0.0, 0.0, 0.0, 1.67, -0.0, -0.0, -1.67, 0.0, -0.0, 0.0, 0.0, -0.0, -0.0, 1.67, -0.0, -0.0, -1.67, 0.0, 0.02, -0.01, -0.02, 0.01, 0.0, 1.62, -0.0, -0.0, -1.62, 0.0, -0.05, 0.05, -0.0, 0.0, 0.0, 0.0, 0.0, -0.0, -0.0, -0.0, 0.0, 0.0, -0.0, 0.0, -0.0, -0.0, 0.0, 0.0, 0.0, -0.0, 0.0, -0.0, -0.0, 0.0, 0.0, 0.0, -0.0, -0.0, 0.0, -0.0, 0.0, 0.0, -0.0, -0.0], "structure": {"cell_A": [[5.62, 0.0, 0.0], [0.0, 7.948, 0.0], [0.0, 0.0, 51.84]], "symbols": "F F K Ni F K Ni F F F F F K Ni F K Ni F F F F F K Ni F K Ni F F F F F K Ni F K Ni F F F F F K Ni F K Ni F F F F F K Ni F K Ni F F F F F K Ni F K Ni F F F Te Te Hf Te Te Hf Te Te Te Te Hf Te Te Hf Te Te Te Te Hf Te Te Hf Te Te Te Te Hf Te Te Hf Te Te", "substrate_atoms": 70, "positions_from_the_learned_potential_A": [[4.23, 3.98, 6.64], [4.23, 0.0, 6.64], [2.95, 1.99, 7.64], [5.57, 3.98, 7.93], [0.22, 5.96, 7.83], [2.95, 5.96, 7.64], [5.57, 0.0, 7.93], [0.22, 1.99, 7.83], [1.54, 0.0, 9.1], [4.31, 0.0, 9.37], [1.54, 3.97, 9.1], [4.32, 3.97, 9.38], [0.03, 5.96, 10.68], [2.82, 0.0, 10.63], [2.8, 1.99, 10.65], [0.03, 1.98, 10.68], [2.82, 3.97, 10.63], [2.8, 5.96, 10.65], [4.22, 3.97, 12.04], [1.4, 3.97, 12.04], [4.22, 0.0, 12.04], [1.4, 0.0, 12.04], [2.81, 1.99, 13.45], [0.0, 3.97, 13.45], [0.0, 5.96, 13.45], [2.81, 5.96, 13.45], [0.0, 0.0, 13.45], [0.0, 1.99, 13.45], [1.4, 0.0, 14.85], [4.22, 0.0, 14.85], [1.4, 3.97, 14.85], [4.22, 3.97, 14.85], [0.0, 5.96, 16.26], [2.81, 0.0, 16.26], [2.81, 1.99, 16.26], [0.0, 1.99, 16.26], [2.81, 3.97, 16.26], [2.81, 5.96, 16.26], [4.22, 3.97, 17.66], [1.4, 3.97, 17.66], [4.22, 0.0, 17.66], [1.4, 0.0, 17.66], [2.81, 1.99, 19.07], [0.0, 3.97, 19.07], [0.0, 5.96, 19.07], [2.81, 5.96, 19.07], [0.0, 0.0, 19.07], [0.0, 1.99, 19.07], [1.37, 0.0, 20.51], [4.18, 7.95, 20.43], [1.37, 3.97, 20.52], [4.18, 3.97, 20.43], [0.02, 5.96, 21.83], [2.82, 7.95, 21.87], [2.8, 1.99, 21.88], [0.03, 1.99, 21.83], [2.82, 3.97, 21.87], [2.8, 5.96, 21.88], [4.33, 3.97, 23.13], [1.53, 3.97, 23.42], [4.32, 7.95, 23.12], [1.53, 7.95, 23.42], [2.95, 1.98, 24.77], [5.57, 3.97, 24.59], [0.2, 5.96, 24.68], [2.95, 5.96, 24.76], [5.57, 7.95, 24.59], [0.2, 1.98, 24.68], [4.18, 7.94, 25.85], [4.18, 3.97, 25.85], [0.94, 3.99, 45.2], [3.73, 3.96, 45.2], [2.33, 5.96, 43.54], [5.15, 5.95, 42.33], [2.34, 3.97, 41.35], [5.15, 3.97, 40.15], [3.74, 6.0, 38.51], [0.9, 5.92, 38.44], [2.3, 4.03, 35.07], [5.08, 3.91, 35.03], [3.69, 5.96, 33.38], [0.88, 5.96, 32.17], [3.68, 3.97, 31.19], [0.87, 3.97, 29.98], [5.06, 5.97, 28.42], [2.22, 5.95, 28.23], [0.94, 0.01, 45.2], [3.73, 7.93, 45.2], [2.33, 1.98, 43.54], [5.15, 1.98, 42.33], [2.34, 7.94, 41.35], [5.15, 7.94, 40.15], [3.74, 2.02, 38.51], [0.9, 1.94, 38.44], [2.3, 0.06, 35.07], [5.08, 7.88, 35.03], [3.69, 1.98, 33.38], [0.88, 1.98, 32.17], [3.68, 7.94, 31.19], [0.87, 7.94, 29.98], [5.06, 1.99, 28.42], [2.22, 1.97, 28.23]], "relaxed_positions_A": [[4.23, 3.98, 6.64], [4.23, 0.0, 6.64], [2.95, 1.99, 7.64], [5.57, 3.98, 7.93], [0.22, 5.96, 7.83], [2.95, 5.96, 7.64], [5.57, 0.0, 7.93], [0.22, 1.99, 7.83], [1.54, 0.0, 9.1], [4.31, 0.0, 9.37], [1.54, 3.97, 9.1], [4.32, 3.97, 9.38], [0.03, 5.96, 10.68], [2.82, 0.0, 10.63], [2.8, 1.99, 10.65], [0.03, 1.98, 10.68], [2.82, 3.97, 10.63], [2.8, 5.96, 10.65], [4.22, 3.97, 12.04], [1.4, 3.97, 12.04], [4.22, 0.0, 12.04], [1.4, 0.0, 12.04], [2.81, 1.99, 13.45], [0.0, 3.97, 13.45], [0.0, 5.96, 13.45], [2.81, 5.96, 13.45], [0.0, 0.0, 13.45], [0.0, 1.99, 13.45], [1.4, 0.0, 14.85], [4.22, 0.0, 14.85], [1.4, 3.97, 14.85], [4.22, 3.97, 14.85], [0.0, 5.96, 16.26], [2.81, 0.0, 16.26], [2.81, 1.99, 16.26], [0.0, 1.99, 16.26], [2.81, 3.97, 16.26], [2.81, 5.96, 16.26], [4.22, 3.97, 17.66], [1.4, 3.97, 17.66], [4.22, 0.0, 17.66], [1.4, 0.0, 17.66], [2.81, 1.99, 19.07], [0.0, 3.97, 19.07], [0.0, 5.96, 19.07], [2.81, 5.96, 19.07], [0.0, 0.0, 19.07], [0.0, 1.99, 19.07], [1.37, -0.0, 20.52], [4.18, 7.95, 20.42], [1.37, 3.97, 20.52], [4.17, 3.97, 20.42], [0.04, 5.96, 21.86], [2.82, 7.95, 21.88], [2.82, 1.99, 21.88], [0.04, 1.99, 21.86], [2.83, 3.97, 21.88], [2.82, 5.96, 21.88], [4.35, 3.97, 23.13], [1.54, 3.97, 23.42], [4.35, 7.95, 23.13], [1.54, 7.95, 23.42], [2.96, 1.99, 24.72], [5.6, 3.97, 24.65], [0.17, 5.96, 24.66], [2.96, 5.96, 24.72], [5.6, 7.95, 24.65], [0.16, 1.99, 24.67], [4.16, 7.95, 25.85], [4.16, 3.97, 25.85], [0.93, 3.99, 45.22], [3.72, 3.96, 45.21], [2.33, 5.96, 43.55], [5.14, 5.95, 42.35], [2.33, 3.97, 41.36], [5.14, 3.97, 40.16], [3.74, 6.0, 38.52], [0.89, 5.92, 38.46], [2.3, 4.03, 35.08], [5.07, 3.91, 35.05], [3.68, 5.96, 33.39], [0.88, 5.96, 32.18], [3.68, 3.97, 31.21], [0.87, 3.97, 30.02], [5.07, 5.96, 28.43], [2.21, 5.95, 28.19], [0.93, 0.01, 45.22], [3.72, 7.93, 45.21], [2.33, 1.98, 43.55], [5.14, 1.98, 42.35], [2.33, 7.94, 41.36], [5.14, 7.94, 40.16], [3.74, 2.02, 38.52], [0.89, 1.94, 38.46], [2.3, 0.06, 35.08], [5.07, 7.88, 35.05], [3.68, 1.98, 33.39], [0.88, 1.98, 32.18], [3.68, 7.94, 31.21], [0.87, 7.94, 30.02], [5.07, 1.99, 28.43], [2.21, 1.98, 28.19]], "largest_force_eV_per_A": 0.055}, "notes_on_the_results": {"warnings": ["KNiF₃'s bare levels, and so the dipole, are those of its partly filled plane, and may be far from a real surface's. So may the line-up, where the crystals hardly bond."]}, "run_times": ["structure search with the learned potential PET-MAD and D3 (102 atoms): 168 s on 16 vCPUs (Intel Xeon).", "r²SCAN+rVV10 potentials and edges of a bulk crystal in our DFT code (10 atoms): 12 s on 16 vCPUs (Intel Xeon).", "HSE06 band edges of a bulk crystal in our DFT code (10 atoms): 20 s on 16 vCPUs (AMD EPYC).", "r²SCAN+rVV10 relaxation of a slab in our DFT code, 3 runs (32 to 102 atoms): 38 to 561 s each on 16 vCPUs (AMD EPYC).", "r²SCAN+rVV10 single point of a slab in our DFT code (102 atoms): 299 s on 60 vCPUs (AMD EPYC).", "r²SCAN+rVV10 single point of a slab in our DFT code, 2 runs (32 to 70 atoms): 61 to 164 s each on 16 vCPUs (AMD EPYC, Intel Xeon)."]}